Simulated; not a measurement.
{"reaction": "Nb((CH3)3CN)(N(CH3)2)3 + CH3 → Nb((CH3)3CN)(CH3NCH2)(N(CH3)2)2 + CH4", "what": "Abstraction in the gas: CH3 takes H from C.", "abbreviations": {"(CH3)3CN": "tert-butylimido, bound by N"}, "about": "One reaction of two uncharged molecules in the gas. The first is a precursor for atomic layer or chemical vapour deposition, a fragment of one or the product of its earlier exchanges, and the other a co-reactant, etchant, by-product or radical that it may meet. Such reactions run where doses overlap, and are only analogues of those on a surface. The reaction was listed by rule, so the same pair may react faster in another way, and its molecules may never have been made. Each is taken as a monomer, though some, such as BH3 and many of Al's, dimerise. Formulas show which atoms are joined, and no multiple bonds.", "method": {"program": "PySCF 2.15.1, in Gaussian basis sets with density fitting. Elements beyond Kr have scalar-relativistic core potentials, and lighter ones no relativity.", "search": "The learned potential OrbMol-v2 searched each molecule's shapes, conformers and spins. It sought the path from random guesses with the bonds half made, and by drawing the free molecules together, and followed each saddle down on both sides. Isomers of one complex are taken to interconvert freely.", "structures": "The lowest few forms of each molecule and the lowest path's saddles were relaxed in ωB97X-D3(BJ), in def2-TZVP with def2-SVP on C and H. So were that path's intermediates, and the reactants' complex and the deepest one where the potential binds them by over 34 kJ/mol, in one whole spin. That functional also gave the harmonic vibrations (by finite differences), the dipoles, the Mayer bond orders and the Hirshfeld charges, whose free atoms are spherical, spin-restricted Hartree–Fock ones.", "energies": "Single points on those structures in def2-TZVPD, with no counterpoise correction. ωB97M-V is the main method, and each molecule has the spin that is lowest in it. Open shells are unrestricted, and so is a singlet saddle, pair's complex or molecule with a partly filled d shell, where ωB97X-D3(BJ) finds that lower. Those states were tested for stability only in that functional, from which the others start. The d⁰ molecules of Cr, Ru and Os were tested too, unless a doubt says otherwise, but are taken as open shells only where all four functionals prefer that by 8 kJ/mol or more, since exact exchange favours it. Other singlet molecules are restricted and untested. r²SCAN has no exact exchange, and usually puts barriers too low. Spin–orbit coupling is left out, but for the levels of free O, OH and halogen atoms, which are from separate first-order PBE0 runs in our DFT code.", "thermal_terms": "Ideal gases at 1 bar, of rigid rotors with unscaled harmonic vibrations, each in one conformer. The entropy of modes under about 100 cm⁻¹ is damped by Grimme's formula. All the methods share these terms.", "rates": "Transition-state theory from the free reactants over each saddle, with Eckart's tunnelling. That is in series with their meeting, as hard spheres 5 Å across, and with the products' parting, by detailed balance with such a meeting (or for a single product, with its falling apart at kT/h). They're forward rates, in the limit of high pressure, with any complex in a steady state. An error of 10 kJ/mol changes one eightfold at 300 °C. The shared entropies' error can be tenfold too, and isn't in the spread."}, "known_errors": ["Against measurements on small molecules, ωB97M-V missed three of our five marks. Its reaction enthalpies are off by 7 kJ/mol on average (8%) in 27 cases with no transition metal, which passed, and by 20 (24%) in 14 with one, which missed. Its 16 rates of abstraction are off threefold on average, which passed. Its 12 other rates are off twentyfold, and their changes between like cases by 106%, which missed. The worst are its only two of transition metals: Ti(NMe2)4 with NH3 is ten million times too slow, for no known reason, and Fe(CO)4 with H2, which changes spin, 20,000 times too fast. Its 20 activation energies are off by 7 kJ/mol (42%), which missed. In that order CCSD(T), which lacks that Ti case, is off by 6%, 16%, elevenfold, eightfold and 21%. Four more cases have no calculated rate. Nearly all the rates are of silanes and germanes, and none is of Mo, W, Ru, Rh or Ir, nor of an exchange between centres, a silylation, an addition to an oxo or a transfer of O.", "In 47 random cases with a rate, most of them small, a separate search from other random starts gave one over ten times higher in 1 (2%), by 300,000 times, and over ten times lower in 2.", "DFT refines only the potential's lowest saddle for a stage, unless that fails. "], "molecules": {"Nb((CH3)3CN)(N(CH3)2)3": {"spin": "singlet", "reacting_bonds": ["C–H 1.11 Å, order 0.95"], "charges_e": ["Nb +0.78", "C -0.07"], "dipole_D": 0.88, "symmetry_number": 3}, "CH3": {"spin": "doublet", "dipole_D": 0.0, "symmetry_number": 6}, "Nb((CH3)3CN)(CH3NCH2)(N(CH3)2)2": {"spin": "doublet", "charges_e": ["Nb +0.78"], "dipole_D": 0.66, "symmetry_number": 1}, "CH4": {"spin": "singlet", "reacting_bonds": ["C–H 1.10 Å, order 1.00"], "dipole_D": 0.0, "symmetry_number": 12}}, "reaction_enthalpy_at_298_K_kJ_mol": {"ωB97M-V": -69.3, "PW6B95-D3(BJ)": -75.9, "PBE0-D3(BJ)": -69.7, "r²SCAN-D4": -67.5, "range": "8.4 kJ/mol, 12% of their mean size", "signs": "agree"}, "of_which_zero_point_kJ_mol": 1.4, "reaction_entropy_at_298_K_J_mol_K": 16.4, "ωB97M-V_reaction_free_energy_at_1_bar_kJ_mol": {"100 °C": -75.1, "200 °C": -76.2, "300 °C": -77.2, "400 °C": -78.1}, "paths": [{"whole_spin": "doublet", "tries": 224, "path": "The lowest found. A lower one may exist.", "stages": [{"saddle_between": "the reactants' complex and the products' complex, by descents on the potential, whose saddle is like this one", "imaginary_mode_cm-1": "1466i", "enthalpy_over_the_free_reactants_at_298_K_kJ_mol": {"ωB97M-V": 33.2, "PW6B95-D3(BJ)": 20.2, "PBE0-D3(BJ)": 16.3, "r²SCAN-D4": 15.5, "range": "17.7 kJ/mol, 83% of their mean size", "signs": "agree"}, "of_which_zero_point_kJ_mol": -2.4, "entropy_at_298_K_J_mol_K": -127.5, "parting": ["C–H 1.27 Å, order 0.61"], "forming": ["C–H 1.47 Å, order 0.42"], "charge_on_the_first_reactants_atoms_e": 0.05, "spin_on_them": 0.44, "structure_Å": "Nb 0.00 0.00 0.00; C -0.34 2.32 -3.19; H -0.21 2.71 -4.22; H -0.05 3.11 -2.48; H -1.41 2.10 -3.04; C 0.50 1.06 -2.97; C 0.06 -0.04 -3.96; H -1.00 -0.27 -3.82; H 0.64 -0.96 -3.79; H 0.22 0.29 -5.00; C 1.99 1.37 -3.15; H 2.31 2.14 -2.43; H 2.19 1.75 -4.17; H 2.59 0.47 -2.99; N 0.28 0.58 -1.62; C -2.06 -1.88 1.02; H -3.11 -1.55 0.87; H -1.69 -1.36 1.92; H -2.07 -2.96 1.25; N -1.24 -1.58 -0.14; C -1.72 -2.17 -1.34; H -0.98 -2.15 -2.15; H -2.13 -3.19 -1.20; H -2.69 -1.47 -1.77; C 1.71 -1.38 1.97; H 0.67 -1.61 2.25; H 2.22 -2.34 1.77; H 2.20 -0.91 2.85; N 1.75 -0.51 0.81; C 3.10 -0.22 0.36; H 3.08 0.43 -0.52; H 3.69 0.28 1.16; H 3.64 -1.15 0.09; C -1.54 2.66 0.54; H -2.58 2.73 0.89; H -1.54 2.67 -0.56; H -1.01 3.57 0.89; N -0.90 1.46 1.02; C -0.86 1.39 2.47; H -0.32 2.25 2.91; H -1.88 1.37 2.91; H -0.33 0.48 2.82; C -3.65 -0.42 -2.12; H -3.22 0.44 -1.60; H -4.62 -0.75 -1.72; H -3.62 -0.35 -3.21"}], "lowest_complexes_found": [{"what": "the reactants' complex", "enthalpy_over_the_free_reactants_at_298_K_kJ_mol": {"ωB97M-V": -8.8, "PW6B95-D3(BJ)": -10.1, "PBE0-D3(BJ)": -9.1, "r²SCAN-D4": -7.5, "range": "2.6 kJ/mol, 29% of their mean size", "signs": "agree"}, "entropy_at_298_K_J_mol_K": -100.1, "parting": ["C–H 1.10 Å, order 0.95"], "forming": ["C–H 3.12 Å, order 0.00"], "charge_on_the_first_reactants_atoms_e": -0.01, "spin_on_them": 0.04}]}], "rates": {"°C": [100, 200, 300, 400], "log10_rate_constant_cm3_per_molecule_and_s": {"ωB97M-V": [-17.2, -16.3, -15.7, -15.3], "PW6B95-D3(BJ)": [-15.4, -14.9, -14.6, -14.3], "PBE0-D3(BJ)": [-14.9, -14.5, -14.2, -14.0], "r²SCAN-D4": [-14.8, -14.4, -14.1, -13.9], "range": [2.4, 1.9, 1.6, 1.4]}, "ωB97M-V_log10_chance_per_collision": [-7.9, -7.1, -6.6, -6.2], "ωB97M-V_limited_at_300_°C_by": "a saddle", "ωB97M-V_tunnelling_factor_at_the_highest_saddle": [4.5, 2.5, 1.8, 1.5]}, "run_times": ["search over shapes, conformers and spins, with the learned potential OrbMol-v2, 2 runs (41 to 42 atoms): 233 to 345 s each on 16 vCPUs (AMD EPYC).", "ωB97X-D3(BJ) relaxations and vibrations, and single points in four functionals, in PySCF, 2 runs (41 to 42 atoms): 6,938 to 8,097 s each on 32 vCPUs (AMD EPYC).", "search over shapes, conformers and spins, with the learned potential OrbMol-v2, 2 runs (4 to 5 atoms): 9 to 13 s each on 4 vCPUs (AMD EPYC, Intel Xeon).", "ωB97X-D3(BJ) relaxations and vibrations, and single points in four functionals, in PySCF, 2 runs (4 to 5 atoms): 15 to 17 s each on 4 vCPUs (AMD EPYC).", "search for a reaction's path, with the learned potential OrbMol-v2 (46 atoms): 1,645 s on 16 vCPUs (Intel Xeon).", "ωB97X-D3(BJ) saddle search and vibrations, and single points in four functionals, in PySCF (46 atoms): 13,052 s on 32 vCPUs (AMD EPYC).", "ωB97X-D3(BJ) relaxation of a complex, its vibrations, and single points in four functionals, in PySCF (46 atoms): 14,637 s on 32 vCPUs (AMD EPYC).", "search for a reaction's path, with the learned potential OrbMol-v2 (46 atoms): 2,271 s on 32 vCPUs (AMD EPYC)."]}